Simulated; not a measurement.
{"formula": "Fr3PdF5", "space_group": "P4/mbm", "property": "electric field gradients and quadrupole couplings", "method": {"name": "r²SCAN", "program": "dft", "known_error": "In our tests on 74 crystals, 83 quadrupole couplings of various elements lay typically 10% from the measured ones, and within 25% four times in five, though small ones can be far off."}, "notes": ["The gradients are for atoms at rest. Vzz is the tensor's principal value of largest size. A site's number counts its element's sites in the structure's order.", "We haven't compared a gradient at Fr1 and Fr2 with measurement, so the known error doesn't cover it.", "The values leave out spin–orbit coupling.", "The remaining notes are on the crystal's structure and ground state.", "Nearly all the compounds of Fr from which the hull is built are copies of like elements' compounds, so a missing competing phase is likelier than usual.", "In our tests on compounds of Rh, Ir, Pd, Pt or Au with oxygen or a halogen, the gap in r²SCAN was typically 30 to 50% narrower than HSE06's, which may itself be too wide.", "With spin–orbit coupling a gap in r²SCAN is usually too narrow, so it needn't be nearer the real one than the gap without."], "values": {"sites": {"Fr1": {"Vzz_1e21_V_per_m2": -8.15, "asymmetry": 0.0}, "Fr2": {"Vzz_1e21_V_per_m2": -18.9, "asymmetry": 0.38}, "Pd": {"Vzz_1e21_V_per_m2": null}, "F1": {"Vzz_1e21_V_per_m2": 1.65, "asymmetry": 0.0, "Vzz_axis": "along c"}, "F2": {"Vzz_1e21_V_per_m2": 14.5, "asymmetry": 0.09, "Vzz_axis": "towards a neighbouring Pd"}}}, "structure": {"cell": {"a": 8.075, "c": 6.746}, "sites": [["Fr", "2a", 0, 0, 0], ["Fr", "4h", 0.1779, 0.6779, 0.5], ["Pd", "2d", 0, 0.5, 0], ["F", "2b", 0, 0, 0.5], ["F", "8k", 0.3757, 0.8757, 0.2019]], "relaxed_in": "r²SCAN", "starting_structure": "a guess, made by putting other elements into another crystal's structure, with its cell estimated from like compounds, by learned potentials and a fit to DFT's volumes"}, "ground_state": {"method": "r²SCAN", "program": "dft", "energy_above_hull_meV_per_atom": 0, "magnetic_order": "none"}, "notes_on_the_results": {"notes": ["In 10²¹ V/m², Vzz comes out as −20.1 (asymmetry 0.08) at Pd. That isn't given as a value, since it's what is left of large parts that cancel, on which our codes have disagreed.", "By Löwdin's projections, F1's p orbital along the axis of Vzz holds 1.95 electrons, and the two across it 1.95 each on average; F2's p orbital along the axis of Vzz holds 1.75 electrons, and the two across it 1.97 each on average. These counts move charge from anions to cations, so they compare only between sites with like neighbours, and to about 0.03 electron. In our tests such counts followed large changes of a gradient, but not always those of about 10%."]}, "run_times": {"this_property": ["r²SCAN single point with electric field gradients (18 atoms, 96 k-points): 45 s on 4 vCPUs (Intel Xeon).", "r²SCAN single point (18 atoms, 96 k-points): 55 s on 4 vCPUs (Intel Xeon).", "Together these used 6.7 vCPU-minutes."]}}